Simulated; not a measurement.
{"material": "P-3m1 Ag₂F(01-11) on C2/m Zn₂V₂O₇(110)", "family": "metals on semiconductors and insulators", "design": {"substrate": "Zn2V2O7", "film": "Ag2F", "fit": 1}, "method": "One abrupt interface between two stoichiometric slabs in vacuum, at 0 K, with the film strained to the substrate. Indices are on the axes of each space group's standard setting. Each crystal was relaxed beforehand in r²SCAN+rVV10 in VASP. The learned potential PET-MAD ranked its faces and endings, and with D3 chose the arrangement, and but for magnetic metals and some other magnets set the film's thinning and inner displacements and each slab's far face, which DFT holds as they are. r²SCAN+rVV10 in our DFT code (PAW, 480 eV, dipole correction) relaxed up to 6 Å on each side of the interface, and the same atoms of each slab alone, for up to three pairs of endings. The values are those of the pair with the highest work of separation less the cost of its two cuts, which is the potential's less what the bare slabs gain in DFT. Band edges are those of the unstrained bulk crystals in HSE06, plus any spin–orbit shift from r²SCAN in VASP, lined up by the atoms' potentials in each slab's middle, and followed to the interface along any field there.", "check_against_measurements": {"summary": "The barriers were compared with published measurements on 249 pairs, whatever face was measured and with a pair's two barriers related by its measured gap, and were 0.45 eV off for electrons and 0.53 for holes (root mean square), with the largest misses on wide gaps. Their differences between two substrates under one metal beat predicting none, though for electrons only narrowly without the gaps of over 5 eV, but those between two metals on one substrate didn't: they were 0.44 eV off against 0.38, though 70% of those measured at 0.2 eV or more had the right sign. The works were compared with those of 62 pairs, mostly from liquid drops on ceramics or glass and then raised by 28% (the median by which the solid metals' calculated surface energies exceed their liquids' measured surface tensions), and were 0.76 J/m² too high on average, most of all on nitrides, SiC and diamond, and their differences were worse than predicting none (1.04 against 0.54 J/m²). The dipole is unchecked. Where two metals' barriers were calculated to differ by 0.65 eV or more, the measured difference was typically a third of that, so a ranking of metals is the calculation's, and may not hold in real contacts. The 25 electron barriers that were calculated at 0.6 eV or less, with 1.5 eV or more for holes, were 0.5 eV too low on average. About a fifth of the library was added after this comparison: most of its magnets, ordered alloys and semimetals, every crystal of over 24 atoms, and those with Pr, Nd or a noble gas. Eleven electron barriers with those metals, seven of them Cr's, were then 0.77 eV off, or 0.43 without Cr on BN, which was 2.2 eV too low. Three more were stopped unfinished.", "properties": {"electron barrier": {"bar": "missed, with an error in a change of substrate of 0.63 eV, against a bar of 0.40 and 1.31 for predicting no change", "least_change_taken_as_resolved": "0.65 eV"}, "hole barrier": {"bar": "missed, with an error in a change of substrate of 0.80 eV, against a bar of 0.40 and 1.71 for predicting no change", "least_change_taken_as_resolved": "0.8 eV"}}, "failed": {"a barrier's change between two metals on one substrate": "an error of 0.44 eV, against a bar of 0.40 and 0.38 for predicting no change", "work of separation": "an error in a change of 1.04 J/m², against a bar of 0.45 and 0.54 for predicting no change"}}, "known_limit": "Against measurements of liquid metals on crystals with a gap, this method's works of separation did worse than predicting no change. They are those of ideal, clean faces, and can be many times the measured ones, above all on diamond, SiC and nitrides.", "warnings": ["Nothing tests how far the two crystals would react in time, or whether this interface could be grown. Other faces, endings or oxygen contents can give very different values."], "caution": "Some of these results are doubtful; see the notes after them.", "substrate": {"formula": "Zn2V2O7", "space_group": "C2/m", "lattice_lengths_A": [6.448, 8.465, 4.968], "face": "(110)", "cells_in_the_ending": 1, "outer_planes_before_relaxing": "O₂, Zn at 0.6 Å, V at 0.9 Å, O₂ at 2.0 Å", "on_the_relaxed_bare_face": "each element's outermost atom lies at a depth of 0.0 Å for O, 0.4 Å for Zn and 0.6 Å for V", "hse06_gap_eV": 3.45, "r2scan_rvv10_gap_without_spin_orbit_coupling_eV": 2.27, "spin_orbit_coupling_included": true, "bare_ionisation_energy_eV": 8.61, "bare_electron_affinity_eV": 5.16}, "film": {"formula": "Ag2F", "space_group": "P-3m1", "lattice_lengths_A": [2.97, 2.97, 5.714], "face": "(01-11)", "cells_in_the_ending": 1, "outer_planes_before_relaxing": "Ag₂F, Ag₂F at 2.4 Å", "on_the_relaxed_bare_face": "each element's outermost atom lies at a depth of 0.0 Å for F and 0.0 Å for Ag", "note": "The lattice lengths are the unstrained crystal's, and the bare levels the strained film's.", "bare_work_function_eV": 4.74}, "fit": "4 cells of Ag₂F(01-11) on 3 of Zn₂V₂O₇(110), with [1-213] along [1-12], in 78.4 Å² and 192 atoms; the film is strained by +4.9% and +0.5% in the plane and −3.7% along its normal", "values": {"electron_barrier_eV": 0.37, "hole_barrier_eV": 3.08, "work_of_separation_J_per_m2": 0.93, "shortest_distance_across_A": 2.02, "interface_dipole_eV": -0.79}, "standard_errors": {"electron_barrier_eV": 0.2, "hole_barrier_eV": 0.2, "interface_dipole_eV": 0.2}, "definitions": {"electron_barrier_eV": "The substrate's conduction edge less the Fermi level.", "hole_barrier_eV": "The Fermi level less the substrate's valence edge.", "work_of_separation_J_per_m2": "The energy to part the interface into two relaxed slabs, with the film still strained.", "shortest_distance_across_A": "The shortest distance between an atom of the substrate and one of the film.", "interface_dipole_eV": "How far joining raises the film's levels against the substrate's, from where a common vacuum level puts them.", "standard_errors": "Rough allowances for tied endings, a field in a slab, charge in r²SCAN's bands or a semimetal's gap on the k-mesh. They aren't statistical, and leave out the method's own error."}, "search": ["the learned potential PET-MAD, with D3's dispersion, relaxed 32 placings, and has a work of separation of 1.00 J/m² for this one", "Zn₂V₂O₇ ends, before relaxing and in one cell of its face, in O₂, Zn at 0.6 Å, V at 0.9 Å, O₂ at 2.0 Å", "Ag₂F ends, before relaxing and in one cell of its face, in Ag₂F, Ag₂F at 2.4 Å"], "other_endings": [], "bonding": "shortest distance across 2.02 Å (F–Zn, the film's atom first); contacts within 1.17 times their covalent radii and 0.7 Å of both atoms' shortest: F–Zn 3.8 per nm² at 2.02–2.09 Å, F–V 1.3 per nm² at 2.14 Å, Ag–O 6.4 per nm² at 2.26–2.38 Å", "structure": {"cell_A": [[4.187, 5.263, 0.0], [-10.716, 5.263, 0.0], [0.0, 0.0, 44.8]], "symbols": "O O Zn V O O O V Zn O O O O Zn V O O O V Zn O O O O Zn V O O O V Zn O O O O Zn V O O O V Zn O O O O Zn V O O O V Zn O O O O Zn V O O O V Zn O O O O Zn V O O O V Zn O O O O Zn V O O O V Zn O O O O Zn V O O O V Zn O O O O Zn V O O O V Zn O O O O Zn V O O O V Zn O O O O Zn V O O O V Zn O O Ag F Ag Ag F Ag Ag F Ag Ag F Ag Ag F Ag Ag F Ag Ag F Ag Ag F Ag Ag F Ag Ag F Ag Ag F Ag Ag F Ag Ag F Ag Ag F Ag Ag F Ag Ag F Ag Ag F Ag Ag F Ag Ag F Ag Ag F Ag", "substrate_atoms": 132, "positions_from_the_learned_potential_A": [[-6.14, 7.65, 7.12], [-3.05, 5.34, 7.26], [-4.75, 8.93, 7.76], [-2.28, 6.68, 7.98], [-3.44, 7.72, 8.73], [-1.33, 6.01, 9.29], [-5.37, 9.21, 9.62], [-6.3, 10.31, 10.5], [-3.92, 8.03, 10.76], [-4.59, 6.23, 11.31], [-6.87, 4.31, 11.34], [-5.17, 9.03, 12.16], [-2.43, 7.13, 12.3], [-3.12, 5.31, 12.71], [-5.7, 3.07, 13.07], [-6.62, 4.16, 14.0], [-5.61, 7.44, 14.29], [-3.81, 5.45, 14.57], [-4.73, 6.54, 15.5], [-7.31, 4.31, 15.86], [-3.81, 7.75, 16.27], [-1.09, 5.86, 16.42], [-3.6, 5.3, 17.18], [-5.84, 3.41, 17.33], [-2.34, 6.85, 17.74], [-5.7, 9.88, 18.1], [-0.87, 5.7, 19.03], [-4.83, 8.98, 19.32], [-3.03, 7.0, 19.6], [-3.95, 8.08, 20.53], [-1.56, 5.85, 20.89], [-7.19, 4.01, 21.32], [-5.27, 7.41, 21.42], [-2.84, 6.76, 22.3], [-9.98, 4.93, 22.38], [-5.79, 3.15, 22.55], [-4.18, 6.14, 23.23], [-5.28, 7.23, 24.05], [-8.21, 4.93, 24.35], [-6.0, 3.09, 24.51], [-7.18, 4.02, 25.4], [-5.63, 7.06, 26.04], [-1.56, 5.84, 26.35], [-3.89, 8.19, 26.34], [-0.4, 2.39, 7.12], [-8.01, 5.34, 7.26], [1.0, 3.67, 7.76], [-7.25, 6.68, 7.98], [-8.41, 7.72, 8.73], [-6.3, 6.01, 9.29], [0.38, 3.95, 9.62], [-0.55, 5.05, 10.5], [1.82, 2.77, 10.76], [-9.56, 6.23, 11.31], [3.06, 4.31, 11.34], [0.58, 3.76, 12.16], [-7.4, 7.13, 12.3], [-8.09, 5.31, 12.71], [-6.48, 8.34, 13.07], [-7.4, 9.42, 14.0], [0.14, 2.17, 14.29], [-8.78, 5.45, 14.57], [-9.7, 6.54, 15.5], [2.63, 4.31, 15.86], [1.94, 2.48, 16.27], [-6.05, 5.86, 16.42], [-8.56, 5.3, 17.18], [-6.62, 8.67, 17.33], [-7.31, 6.85, 17.74], [0.05, 4.62, 18.1], [-5.84, 5.7, 19.03], [0.92, 3.72, 19.32], [-8.0, 7.0, 19.6], [1.8, 2.82, 20.53], [-6.53, 5.85, 20.89], [2.79, 3.98, 21.28], [0.54, 2.11, 21.5], [-7.69, 6.77, 22.36], [0.18, 4.8, 22.33], [-6.53, 8.4, 22.74], [-9.03, 6.06, 23.22], [0.86, 1.88, 24.19], [2.61, 4.41, 23.94], [-6.81, 8.63, 26.2], [2.8, 4.55, 25.71], [0.22, 2.51, 25.99], [-6.32, 5.16, 26.31], [1.27, 4.21, 26.37], [-1.18, 7.65, 7.12], [1.92, 5.34, 7.26], [-3.97, 3.67, 7.76], [-1.5, 1.42, 7.98], [-2.66, 2.46, 8.73], [-0.55, 0.75, 9.29], [-4.59, 3.95, 9.62], [-5.52, 5.05, 10.5], [-3.14, 2.77, 10.76], [0.37, 6.23, 11.31], [-1.9, 4.31, 11.34], [-4.39, 3.76, 12.16], [-1.65, 1.87, 12.3], [1.85, 5.31, 12.71], [-0.74, 3.07, 13.07], [-1.65, 4.16, 14.0], [-0.64, 7.44, 14.29], [1.16, 5.45, 14.57], [0.24, 6.54, 15.5], [-2.34, 4.31, 15.86], [-3.03, 2.48, 16.27], [-0.31, 0.59, 16.42], [1.37, 5.3, 17.18], [-0.87, 3.41, 17.33], [-1.56, 1.59, 17.74], [-4.92, 4.62, 18.1], [-0.09, 0.44, 19.03], [-4.04, 3.72, 19.32], [-2.25, 1.73, 19.6], [-3.17, 2.82, 20.53], [-0.78, 0.59, 20.89], [-2.19, 3.98, 21.34], [-0.31, 7.4, 21.44], [-1.9, 1.47, 22.28], [-5.01, 4.97, 22.36], [-0.81, 3.13, 22.75], [1.39, 5.56, 23.2], [0.71, 6.41, 24.43], [-3.42, 5.27, 24.53], [-1.31, 3.56, 24.66], [-2.34, 4.43, 25.69], [-0.51, 7.31, 25.59], [-0.89, 0.81, 26.21], [-3.56, 3.41, 26.41], [-6.18, 6.54, 37.6], [-3.96, 7.69, 37.68], [-8.64, 4.96, 37.48], [-4.34, 6.92, 35.38], [-4.8, 9.36, 35.26], [-6.79, 5.34, 35.19], [-5.15, 8.63, 33.1], [-7.13, 4.58, 33.01], [-7.61, 7.1, 32.92], [-7.44, 3.86, 30.85], [-7.88, 6.5, 30.64], [-5.65, 7.51, 30.64], [-8.25, 5.35, 28.54], [-9.29, 7.05, 27.5], [-3.65, 7.85, 28.53], [-3.5, 5.23, 37.6], [-1.28, 6.38, 37.68], [-5.96, 3.65, 37.48], [-1.66, 5.6, 35.38], [-2.12, 8.05, 35.26], [-4.11, 4.02, 35.19], [-2.47, 7.31, 33.1], [-4.45, 3.26, 33.01], [-4.93, 5.78, 32.92], [-4.85, 2.49, 30.79], [-5.3, 5.06, 30.75], [-3.06, 6.15, 30.7], [-5.52, 4.25, 28.44], [-5.83, 6.88, 28.13], [-1.23, 6.39, 28.48], [-0.82, 3.91, 37.6], [1.4, 5.06, 37.68], [-3.28, 2.33, 37.48], [1.02, 4.29, 35.38], [0.56, 6.73, 35.26], [-1.43, 2.71, 35.19], [0.21, 6.0, 33.1], [-1.77, 1.94, 33.01], [-2.25, 4.47, 32.92], [-2.23, 1.11, 30.82], [-2.52, 3.61, 30.72], [-0.44, 4.81, 30.68], [-3.09, 2.68, 28.55], [-3.42, 5.34, 28.55], [1.26, 5.03, 28.44], [1.86, 2.6, 37.6], [-6.63, 9.01, 37.68], [-0.6, 1.01, 37.48], [-7.02, 8.23, 35.38], [3.24, 5.42, 35.26], [-9.47, 6.65, 35.19], [2.89, 4.68, 33.1], [-9.81, 5.89, 33.01], [0.43, 3.15, 32.92], [-10.14, 5.12, 30.83], [0.17, 2.47, 30.59], [2.32, 3.56, 30.62], [-0.54, 1.27, 28.64], [-1.1, 3.39, 27.36], [-6.57, 9.09, 28.47]], "relaxed_positions_A": [[-6.14, 7.65, 7.12], [-3.05, 5.34, 7.26], [-4.75, 8.93, 7.76], [-2.28, 6.68, 7.98], [-3.44, 7.72, 8.73], [-1.33, 6.01, 9.29], [-5.37, 9.21, 9.62], [-6.3, 10.31, 10.5], [-3.92, 8.03, 10.76], [-4.59, 6.23, 11.31], [-6.87, 4.31, 11.34], [-5.17, 9.03, 12.16], [-2.43, 7.13, 12.3], [-3.12, 5.31, 12.71], [-5.7, 3.07, 13.07], [-6.62, 4.16, 14.0], [-5.61, 7.44, 14.29], [-3.81, 5.45, 14.57], [-4.73, 6.54, 15.5], [-7.31, 4.31, 15.86], [-3.81, 7.75, 16.27], [-1.09, 5.86, 16.42], [-3.6, 5.3, 17.18], [-5.84, 3.41, 17.33], [-2.34, 6.85, 17.74], [-5.7, 9.88, 18.1], [-0.87, 5.7, 19.03], [-4.83, 8.98, 19.32], [-3.03, 7.0, 19.6], [-3.95, 8.08, 20.53], [-1.56, 5.85, 20.89], [-7.21, 4.03, 21.32], [-5.29, 7.43, 21.39], [-2.86, 6.8, 22.25], [-9.99, 4.95, 22.35], [-5.79, 3.17, 22.54], [-4.17, 6.14, 23.23], [-5.28, 7.23, 24.04], [-8.2, 4.92, 24.3], [-5.98, 3.08, 24.49], [-7.17, 4.01, 25.37], [-5.62, 7.05, 26.05], [-1.61, 5.85, 26.32], [-3.89, 8.22, 26.32], [-0.4, 2.39, 7.12], [-8.01, 5.34, 7.26], [1.0, 3.67, 7.76], [-7.25, 6.68, 7.98], [-8.41, 7.72, 8.73], [-6.3, 6.01, 9.29], [0.38, 3.95, 9.62], [-0.55, 5.05, 10.5], [1.82, 2.77, 10.76], [-9.56, 6.23, 11.31], [3.06, 4.31, 11.34], [0.58, 3.76, 12.16], [-7.4, 7.13, 12.3], [-8.09, 5.31, 12.71], [-6.48, 8.34, 13.07], [-7.4, 9.42, 14.0], [0.14, 2.17, 14.29], [-8.78, 5.45, 14.57], [-9.7, 6.54, 15.5], [2.63, 4.31, 15.86], [1.94, 2.48, 16.27], [-6.05, 5.86, 16.42], [-8.56, 5.3, 17.18], [-6.62, 8.67, 17.33], [-7.31, 6.85, 17.74], [0.05, 4.62, 18.1], [-5.84, 5.7, 19.03], [0.92, 3.72, 19.32], [-8.0, 7.0, 19.6], [1.8, 2.82, 20.53], [-6.53, 5.85, 20.89], [2.77, 4.0, 21.26], [0.52, 2.13, 21.48], [-7.72, 6.81, 22.33], [0.16, 4.81, 22.31], [-6.53, 8.41, 22.75], [-9.02, 6.05, 23.21], [0.86, 1.87, 24.17], [2.59, 4.4, 23.92], [-6.8, 8.63, 26.17], [2.78, 4.54, 25.71], [0.24, 2.47, 25.99], [-6.33, 5.16, 26.28], [1.27, 4.17, 26.37], [-1.18, 7.65, 7.12], [1.92, 5.34, 7.26], [-3.97, 3.67, 7.76], [-1.5, 1.42, 7.98], [-2.66, 2.46, 8.73], [-0.55, 0.75, 9.29], [-4.59, 3.95, 9.62], [-5.52, 5.05, 10.5], [-3.14, 2.77, 10.76], [0.37, 6.23, 11.31], [-1.9, 4.31, 11.34], [-4.39, 3.76, 12.16], [-1.65, 1.87, 12.3], [1.85, 5.31, 12.71], [-0.74, 3.07, 13.07], [-1.65, 4.16, 14.0], [-0.64, 7.44, 14.29], [1.16, 5.45, 14.57], [0.24, 6.54, 15.5], [-2.34, 4.31, 15.86], [-3.03, 2.48, 16.27], [-0.31, 0.59, 16.42], [1.37, 5.3, 17.18], [-0.87, 3.41, 17.33], [-1.56, 1.59, 17.74], [-4.92, 4.62, 18.1], [-0.09, 0.44, 19.03], [-4.04, 3.72, 19.32], [-2.25, 1.73, 19.6], [-3.17, 2.82, 20.53], [-0.78, 0.59, 20.89], [-2.2, 3.99, 21.33], [-0.31, 7.41, 21.43], [-1.92, 1.48, 22.27], [-5.02, 4.98, 22.33], [-0.8, 3.12, 22.74], [1.39, 5.56, 23.19], [0.71, 6.39, 24.44], [-3.4, 5.27, 24.47], [-1.3, 3.56, 24.61], [-2.3, 4.39, 25.69], [-0.51, 7.3, 25.6], [-0.91, 0.81, 26.19], [-3.59, 3.45, 26.36], [-6.15, 6.58, 37.63], [-3.93, 7.73, 37.7], [-8.61, 5.0, 37.5], [-4.31, 6.95, 35.4], [-4.77, 9.4, 35.28], [-6.76, 5.37, 35.22], [-5.12, 8.67, 33.12], [-7.1, 4.61, 33.03], [-7.58, 7.14, 32.95], [-7.43, 3.86, 30.86], [-7.92, 6.5, 30.66], [-5.65, 7.53, 30.68], [-8.24, 5.32, 28.57], [-9.28, 6.96, 27.42], [-3.64, 7.83, 28.55], [-3.47, 5.26, 37.63], [-1.25, 6.41, 37.7], [-5.93, 3.68, 37.5], [-1.63, 5.64, 35.4], [-2.09, 8.08, 35.28], [-4.08, 4.06, 35.22], [-2.44, 7.35, 33.12], [-4.42, 3.3, 33.03], [-4.91, 5.82, 32.95], [-4.84, 2.49, 30.8], [-5.29, 5.08, 30.77], [-3.04, 6.15, 30.74], [-5.54, 4.23, 28.49], [-5.82, 6.88, 28.1], [-1.22, 6.4, 28.48], [-0.8, 3.95, 37.63], [1.43, 5.09, 37.7], [-3.25, 2.37, 37.5], [1.05, 4.32, 35.4], [0.58, 6.77, 35.28], [-1.41, 2.74, 35.22], [0.24, 6.03, 33.12], [-1.74, 1.98, 33.03], [-2.23, 4.5, 32.95], [-2.21, 1.13, 30.84], [-2.49, 3.6, 30.73], [-0.41, 4.87, 30.71], [-3.09, 2.69, 28.56], [-3.42, 5.32, 28.56], [1.29, 5.07, 28.45], [1.88, 2.63, 37.63], [-6.61, 9.04, 37.7], [-0.58, 1.05, 37.5], [-6.99, 8.27, 35.4], [3.26, 5.45, 35.28], [-9.44, 6.69, 35.22], [2.92, 4.72, 33.12], [-9.78, 5.93, 33.03], [0.45, 3.19, 32.95], [-10.12, 5.12, 30.84], [0.2, 2.53, 30.55], [2.36, 3.61, 30.66], [-0.52, 1.25, 28.67], [-1.16, 3.42, 27.22], [-6.58, 9.08, 28.48]], "largest_force_eV_per_A": 0.026}, "notes_on_the_results": {"warnings": ["The Fermi level has reached r²SCAN's own conduction band, whose carriers hold it back, so the barriers are less sure. The edges are read just behind the relaxed atoms.", "The joined cell has rearranged, moving an atom of O in Zn₂V₂O₇ by 1.6 Å and an atom of F in Ag₂F by 1.5 Å, and another search could end elsewhere.", "The crystals have begun to react or mix, and the values include that. These atoms have lost at least half of their shortest bonds to their own crystal, and are bonded to the other: 2 F of Ag₂F (from Ag to Zn).", "Alone, the slab of Zn₂V₂O₇ has rearranged, moving an atom of O by 1.6 Å, much as in the joined cell. Its bare levels are that slab's, and the work is measured against it."]}, "run_times": ["structure search with the learned potential PET-MAD and D3 (192 atoms): 572 s on 16 vCPUs (AMD EPYC).", "r²SCAN+rVV10 potentials and edges of a bulk crystal in our DFT code (11 atoms): 6 s on 16 vCPUs (AMD EPYC).", "HSE06 band edges of a bulk crystal in our DFT code (11 atoms): 8 s on 16 vCPUs (AMD EPYC).", "r²SCAN+rVV10 relaxation of a slab in our DFT code, 3 runs (60 to 192 atoms): 90 to 995 s each on 16 vCPUs (AMD EPYC).", "r²SCAN+rVV10 single point of a slab in our DFT code (192 atoms): 344 s on 60 vCPUs (Intel Xeon).", "r²SCAN+rVV10 single point of a slab in our DFT code, 2 runs (60 to 132 atoms): 116 to 201 s each on 16 vCPUs (AMD EPYC, Intel Xeon)."]}